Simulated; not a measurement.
{"film": "amorphous In–Ga–Zn oxide (In:Ga:Zn = 1:4:1)", "defect": "one added F", "series": "Added F atoms in amorphous In–Ga–Zn oxide (In:Ga:Zn = 1:4:1), from site to site", "method": "Plane-wave PAW DFT in our DFT code, at the one k-point (¼, ¼, ¼) and at the film's own fixed lattice. r²SCAN found the structures, with the middle of a smooth cutoff at 330 eV in the searches and then at 540 eV. HSE06, DD-PBE0 and HISS are single points at those structures, at 510 eV. DD-PBE0 has 1/ε∞ = 0.294 of exact exchange, by the film's calculated ε∞, and HISS is a double range-separated hybrid. An even number of electrons was relaxed without spin, and then tested for a lower magnetic state in r²SCAN, but not in the hybrids. \"HSE06, relaxed\" is no single point, but has each structure converged again in HSE06. At each charge DFT relaxed starting structures about the site. Where a first round of those gave a form of the wanted sort, with an even number of electrons, a learned potential proposed more. The lowest form of that sort was taken, which needn't be the lowest in the cell. Where hops were searched, it then settled, step by step, into any lower minimum that it reaches with its charge kept, either over less than 0.2 eV or, if that minimum is no hop away, by a way no higher than its lowest hop. The film wasn't annealed about it. Only the ion F⁻ was searched, between the film's atoms or in the place of an O that it pushes out. The first starts lay within about 3.5 Å of the chosen O, and were followed wherever they relaxed to. A hop moves the defect by over 1.5 Å, or changes which anions are bonded to each other. It keeps its charge all the way, and in r²SCAN has a barrier back of at least 0.15 eV. Ways on which the charge leaves for a band weren't aimed at, and don't count. A move of under 2.5 Å counts only if the ion both loses a metal and gains one. Changing places with an O was hardly searched. A hop may only cross the void that it's in, and leaving that can take several times as much, so the lowest doesn't show how mobile it is. A hop's barrier is r²SCAN's highest saddle over the start, with no zero-point energy or correction for images. Where it has several, those within 0.1 eV of that one were tested too, and some lower ones, as where its prefactor is large. Its rate adds the waiting time over any of them that lengthens the wait by a quarter or more in some method. An untested one may still be the slowest. A rate is along that one way, and counts no time in any minimum but the start. A hop's end may fall further. A single hop may be undone, so these aren't the activation energies of diffusion. Climbing-image nudged elastic bands (NEBs) ran towards the likeliest neighbouring minima. A saddle was sought at each hump, and any that converged was relaxed down both sides, until saddles, or NEBs with no hump, joined the two ends, or a few rounds had run. The lowest hops found are given, with each sort of end in turn. Rates are from harmonic transition-state theory with quantum modes and no thermal expansion, times Skodje and Truhlar's tunnelling factor for a parabolic barrier. A prefactor is one saddle's rate divided by exp(−barrier/kT), so it includes the zero-point energy, which the barrier leaves out. Every method's rate has r²SCAN's prefactor, in which any other mode within 15 cm⁻¹ of zero counts as 15. The modes are the whole cell's, at the lower cutoff. Structures and charges are r²SCAN's. A way that was still unjoined after a few rounds of NEBs was dropped, unless those put it under every joined hop, in which case more were run. In, Ga and Zn count as bonded to O, F or N within 2.65, 2.35 and 2.5 Å, and to Cl within 0.35 more. Two anions are bonded within 2.1 Å, or 2.3 with Cl. A metal's count of O leaves out an added O₂. Its bond to O is broken or made if it passes that length by 0.15 Å on both sides.", "film's_making": "The film is modelled by 8 cubic, periodic and stoichiometric cells of 174 atoms, with no surface and no hydrogen of their own. A learned potential cooled each from a melt, at 10 K/ps from 1,900 to 700 K, at no pressure. r²SCAN relaxed the cells to zero pressure, though a cube keeps a shear stress of about 1 GPa, and aged them: it put a vacancy (neutral, and +2) or a proton at each O, or a hydride beside each metal atom, relaxed, undid that and relaxed again, and kept any form that was over 0.04 eV lower with no O–O or metal–metal bond. A wider search can still find lower ones. A sputtered or ALD film isn't made so, and its structure may differ.", "known_errors": "At 14 sites of seven such defects in two compositions, r²SCAN's search was repeated with about twice the starts and paths. Two, of F and Cl in an O's place, found lower starts and hadn't ended. Of the others' 14 lowest barriers, eight stayed within 0.05 eV, and six fell, by 3 to 23%, so a lower hop is often missed. Converged again in cells four times as large, in r²SCAN at the lower cutoff, 13 barriers moved by 0.06 eV (root mean square; 4% of their mean), and one of them by about 20%. Another, which moves 26 atoms, didn't converge there. At the same structures, 94 r²SCAN barriers, none of them O₂'s, differed in VASP by 0.05 eV (root mean square; 4% of their mean), and the oxide ion's by 9%. Against the RPA at the same structures, 131 barriers of F, Cl, N₂ and the oxide ion differed by 8% in r²SCAN, 4% in HSE06, 5% in DD-PBE0 and 14% in HISS (root mean squares, over their mean of 1.3 eV). These defects' prefactors weren't tested, and nor was the harmonic approximation.", "lab_check": "We know of no measured barrier or rate that is surely this defect's, so these values are unchecked.", "cell": {"atoms": "In12 Ga48 Zn12 O102", "side_Å": 12.95, "film's_density_g/cm³": 5.53}, "site": "cell 3, site 129, an O that was chosen at random, apart from its cell's others", "charges": [{"charge": "−1", "start": {"it_is": "a fluoride ion", "its_anions": [{"atom": "F", "its_metals_(and_how_many_O_each_has)": "Ga at 1.88 Å (3 O), In at 2.18 Å (4 O)", "Bader_charge_e": -0.79}]}, "search": "21 relaxations at neighbouring places, 28 NEBs and 29 saddles, some of which may be the same", "hops": [{"hop": "F moves to another place", "its_move_Å": 4.1, "its_metals": {"kept": "none", "lost": "InGa", "gained": "GaZn2"}, "saddles_on_the_way": 3, "film's_change": {"furthest_move": "F by 4.10 Å", "move_over_0.5_Å": "1 F, 3 O and 2 In", "bonds_broken": "1 In–O", "bonds_made": "1 Ga–O"}, "saddle": {"its_unstable_mode_moves_most": "F", "its_anions": [{"atom": "F", "its_metals_(and_how_many_O_each_has)": "Ga at 1.90 Å (4 O), Zn at 2.24 Å (4 O)", "Bader_charge_e": -0.81}], "atoms_within_3.5_Å_of_the_moving_F_xyz": "F 0.00 0.00 0.00; Ga 1.17 -0.54 -1.39; Zn -1.30 -1.14 1.42; O 0.02 -2.01 -1.41; O 2.30 0.81 -0.73; O -0.81 0.46 2.42; O -0.26 2.62 -0.35; O -2.54 -0.93 -0.17; In -1.14 2.12 1.40; Ga -1.77 -2.02 -1.36; Ga 1.50 2.43 -0.99; O 0.61 -0.06 -3.26; O 2.20 -0.76 2.37; Zn 3.19 0.27 1.01; O -0.52 -2.97 1.56; O 2.51 -1.95 -1.43", "imaginary_wavenumber_cm⁻¹": 78}, "end": {"it_is": "a fluoride ion", "its_anions": [{"atom": "F", "its_metals_(and_how_many_O_each_has)": "Zn at 1.99 Å (4 O), Ga at 2.05 Å (4 O), Zn at 2.23 Å (4 O)", "Bader_charge_e": -0.8}]}, "end_over_the_start_eV": {"r²SCAN": 1.15, "HSE06": 1.15, "DD-PBE0": 1.13, "HISS": 1.13, "HSE06, relaxed": 1.14}, "barrier_eV": {"r²SCAN": 1.65, "HSE06": 1.64, "DD-PBE0": 1.63, "HISS": 1.65, "HSE06, relaxed": 1.63}, "barrier's_range_across_methods": {"eV": 0.02, "percent_of_their_mean": 1}, "repeats": [{"method": "Exact exchange with RPA correlation in our DFT code, on r²SCAN's orbitals, with a screening cutoff of 200 eV and at the same k-point and structures. The program warns of so coarse a mesh, but in one InGaZnO₄ cell a 2×2×2 one moved a level and two barriers of vacancies or H by under 0.01 eV (about 1% of a barrier).", "barrier_eV": 1.66}, {"method": "r²SCAN in VASP 6.6.1, with its usual PAW potentials (In_d, Ga_d, Zn, O and F), at 600 eV and at the same k-point and structures. Where a filled level lies within 0.5 eV of the conduction edge, the lower of a singlet and a triplet is taken. A charged cell's PBEsol start warns of BRMIX, as it begins from neutral atoms.", "barrier_eV": 1.68}], "zero-point_change_eV": 0.02, "rates": {"100 °C": {"prefactor_THz": 4.9, "log10_of_the_rate_per_second": {"r²SCAN": -9.6, "HSE06": -9.4, "DD-PBE0": -9.3, "HISS": -9.6, "HSE06, relaxed": -9.3}, "range_in_decades": 0.3}, "250 °C": {"prefactor_THz": 5.9, "log10_of_the_rate_per_second": {"r²SCAN": -3.2, "HSE06": -3.0, "DD-PBE0": -2.9, "HISS": -3.1, "HSE06, relaxed": -2.9}, "range_in_decades": 0.2}, "400 °C": {"prefactor_THz": 6.4, "log10_of_the_rate_per_second": {"r²SCAN": 0.4, "HSE06": 0.6, "DD-PBE0": 0.6, "HISS": 0.5, "HSE06, relaxed": 0.6}, "range_in_decades": 0.2}}}, {"hop": "F moves to another place", "its_move_Å": 3.48, "its_metals": {"kept": "none", "lost": "InGa", "gained": "Ga2"}, "saddles_on_the_way": 3, "film's_change": {"furthest_move": "F by 3.48 Å", "move_over_0.5_Å": "1 F, 5 O, 1 Ga and 1 In", "bonds_broken": "1 In–O, 1 Ga–O and 1 Zn–O", "bonds_made": "1 Ga–O"}, "saddle": {"its_unstable_mode_moves_most": "F", "its_anions": [{"atom": "F", "its_metals_(and_how_many_O_each_has)": "Ga at 1.83 Å (3 O), Ga at 2.05 Å (4 O)", "Bader_charge_e": -0.78}], "atoms_within_3.5_Å_of_the_moving_F_xyz": "F 0.00 0.00 0.00; Ga 0.95 -1.26 0.93; Ga 0.84 1.62 0.93; O -0.23 -1.07 -2.10; O 1.66 0.14 1.80; O 0.11 2.43 -0.66; O -0.93 1.84 1.52; Ga -1.65 2.12 -0.21; O -0.34 -2.55 0.96; O 2.06 0.91 -1.95; Ga -1.47 0.21 -2.65; O -2.56 0.97 -1.37; Ga 1.42 -0.70 -2.68; O 2.13 -2.62 0.48; Ga -2.12 -2.62 0.54", "imaginary_wavenumber_cm⁻¹": 68}, "end": {"it_is": "a fluoride ion", "its_anions": [{"atom": "F", "its_metals_(and_how_many_O_each_has)": "Ga at 1.86 Å (3 O), Ga at 2.01 Å (4 O)", "Bader_charge_e": -0.78}]}, "end_over_the_start_eV": {"r²SCAN": 1.41, "HSE06": 1.37, "DD-PBE0": 1.36, "HISS": 1.35, "HSE06, relaxed": 1.37}, "barrier_eV": {"r²SCAN": 1.71, "HSE06": 1.67, "DD-PBE0": 1.65, "HISS": 1.65, "HSE06, relaxed": 1.67}, "barrier's_range_across_methods": {"eV": 0.07, "percent_of_their_mean": 4}, "zero-point_change_eV": 0.05, "rates": {"100 °C": {"prefactor_THz": 1.1, "log10_of_the_rate_per_second": {"r²SCAN": -11.1, "HSE06": -10.6, "DD-PBE0": -10.3, "HISS": -10.2, "HSE06, relaxed": -10.5}, "range_in_decades": 0.9}, "250 °C": {"prefactor_THz": 1.5, "log10_of_the_rate_per_second": {"r²SCAN": -4.3, "HSE06": -3.9, "DD-PBE0": -3.7, "HISS": -3.7, "HSE06, relaxed": -3.9}, "range_in_decades": 0.6}, "400 °C": {"prefactor_THz": 1.7, "log10_of_the_rate_per_second": {"r²SCAN": -0.6, "HSE06": -0.3, "DD-PBE0": -0.1, "HISS": -0.1, "HSE06, relaxed": -0.3}, "range_in_decades": 0.5}}}], "barriers_of_the_other_hops_that_were_found,_in_r²SCAN_at_the_lower_cutoff_eV": [1.74, 1.98, 1.98, 2.11, 2.23, 2.56, 2.58]}], "note_on_the_runs": "A run of rough relaxations has up to four, with the time of all and the steps of the longest.", "run_times": ["rough r²SCAN relaxations of a search, in our DFT code, 6 runs (175 atoms): 110 to 714 s each on 4 vCPUs (AMD EPYC).", "rough r²SCAN bands, with their saddles and descents, in our DFT code, 28 runs (175 atoms): 176 to 5,065 s each on 4 vCPUs (AMD EPYC, AMD EPYC 9755, Intel Xeon).", "r²SCAN saddle search and single point, in our DFT code, 2 runs (175 atoms): 348 to 374 s each on 8 vCPUs (AMD EPYC 9755).", "single points in HSE06, DD-PBE0, HISS, with the search for lower states, in our DFT code, 4 runs (175 atoms): 39 to 43 s each on one H100.", "HSE06 saddle search and single point, in our DFT code, 2 runs (175 atoms): 26 to 37 s each on one H100.", "r²SCAN relaxation and single point, in our DFT code, 2 runs (175 atoms): 242 to 301 s each on 8 vCPUs (AMD EPYC 9755).", "HSE06 relaxation and single point, in our DFT code, 2 runs (175 atoms): 25 to 26 s each on one H100.", "the whole cell's rough r²SCAN force constants, by finite differences, in our DFT code, 3 runs (175 atoms): 216 to 239 s each on one H100.", "single point with r²SCAN, then the RPA, in our DFT code, 2 runs (175 atoms): 93 to 97 s each on one H100."]}